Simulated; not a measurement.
{"property": "local vibrational modes of a defect", "host": "wurtzite AlN", "formula": "AlN", "defect": "Li on a site of Al paired with an interstitial H", "symbol": "Li_Al–H_i", "charge": "+1", "space_group_of_the_host": "P6_3mc", "series": ["Local modes of an interstitial H paired with another defect, in wurtzite AlN", "Local modes of Li_Al–H_i in wurtzite AlN, by charge", "Local modes of Li_Al–H_i(+1) across hosts"], "method": "Every value is calculated by DFT, and not measured, in the plane-wave PAW program VASP 6.6.1, and is in the meta-GGA r²SCAN unless it's under another method's name. The cell has 72 sites, on the lattice of r²SCAN in our DFT code, with one mean-value k-point, a cutoff of 500 eV and the PAW files Al, H_GW, Li_sv_GW and N_GW_new. Its charge has a uniform background, and its forces no correction for that. Each run began with a rough one in PBEsol, from neutral atoms, whose mismatch in charge can set off a BRMIX warning there. The form and spin that it starts from were the lowest at this charge in HSE06, in a search of many sites, shapes and spins in our DFT code, on an earlier build, in which this charge is stable for some Fermi levels. That leaves out states whose carrier spreads into the host's bands. Such a search misses a lower form in about 4% of cases. r²SCAN relaxed that start, and moved each light atom (H#2 and Li#1) by ±0.02 Å along three axes. The other force constants began as the perfect supercell's in r²SCAN, with guessed springs for new bonds. Those that a local mode needs were then calculated, by further moves along it, until at least 95% of it lay along calculated moves. That analysis is by our own code. To compare methods, the screened hybrid HSE06 and the GGAs PBEsol and RPBE were each set to relax the defect in that cell, and to move it there along the highest of those modes, up to three (only the highest of a degenerate set), allowing for a small change in their shape. All keep that one lattice. Each method's own would change its values. A stretch's anharmonic levels solve Schrödinger's equation on r²SCAN's curve along that mode alone. That leaves out its coupling to bends, rotation and the neighbours' own motion, which matters most for H between two atoms or in a strong hydrogen bond. There is no dispersion term, spin–orbit coupling, temperature or zero-point expansion of the lattice.", "lab_check": "For modes of H, r²SCAN passed a check against 43 measured lines, mostly stretches, in Si, Ge, III–V and II–VI compounds and oxides. Taking the anharmonic fundamental where one is given, it was 3.3% off on average and 12% at worst, and its changes between defects in one host were 15% off, with the right sign in all 61 that were over 3%. Ten of those stretches have only a harmonic value, which was 5% too high on average. With the same anharmonic shifts, HSE06 was about 4% off (mostly too high), PBEsol 6% (mostly too low) and RPBE 3%. For modes of heavier atoms, r²SCAN passed a check against 45 measured lines in semiconductors, with none in an oxide. It found no mode for one. Its harmonic values of the rest were 2.0% off on average and 9% at worst, and its changes between defects in one host were 8% off, with the right sign in 269 of the 270 that were over 3%. HSE06 was about 2% off, and PBEsol and RPBE 3 to 4% too low. Over both H and heavier atoms, 45 isotope shifts were 4.6% off. Most of the measured lines were read in abstracts, reviews and tables, and no mode in a gap of the host's bands was among them.", "known_error": "In 95 defects in oxides, nitrides and other crystals with wide gaps, a cell of about twice this size changed local modes by 0.5% on average and 2.6% at most, but for one that relaxed otherwise. A 2×2×2 k-mesh changed those of about 120 defects by 0.2% on average and 3% at most. Harder PAW files at 950 eV changed 115 defects' modes by 0.5% on average and 7% at most. Moving every atom changed three defects' by at most 0.2%. A mode near a band's edge can count as local in one cell and not in another, and one can be missed if it's weakly localised, above all in a gap, or if it lies mostly on a displaced neighbour. Under 1,000 cm⁻¹ HSE06's values, which come from its forces, are now and then rough. ", "definitions": "A local mode here lies outside the perfect crystal's phonon bands (over 1% above their top, or in a gap and 2.5% clear of them), and has at least 30% of its kinetic energy on the light atoms and their neighbours. The defect's other atoms may have modes of their own, which are given apart, and only where they were calculated and lie over 2% above the bands. The point group is that of the atoms within about 3 Å of the defect, to 0.05 Å. Modes that it makes degenerate are given as one, at their mean, since the cell's shape and its k-points can split them, and can lower the point group too. Wavenumbers are harmonic unless they're called anharmonic, and are for each element's commonest isotope. Whether a mode shows in infrared absorption or Raman scattering isn't calculated. A light atom's force constants and own wavenumbers are with every other atom held, along its three principal axes, and aren't lines of a spectrum. Its quartiles are those of the wavenumbers among which its kinetic energy along that axis is shared once all atoms move. Inside the host's bands these are rough, since they rest mostly on the perfect crystal's force constants, and are no sharp lines. A small v is a vacancy.", "notes": ["In the search another spin lay within about 0.1 eV, so its spin is undecided."], "structure_in_r²SCAN": {"shape": "One Li lies 0.85 Å from a 4-fold site of Al, with 1 H at 1.90 Å, 4 N at 1.92 to 2.16 Å and 3 Al at 2.50 to 2.53 Å. One H lies between the sites, with 1 N at 1.02 Å. Those two atoms are 1.90 Å apart.", "point_group": "Cs", "atoms_Å": {"Li#1": "0.000 0.000 0.000", "H#2": "-0.152 -0.083 1.895", "N#3": "-0.032 -0.016 2.904", "N#4": "-1.650 -0.950 0.223", "N#5": "1.713 -1.020 0.170", "N#6": "-0.033 1.994 0.171", "N#7": "-0.028 -0.013 -2.162", "Al#8": "-1.634 -0.940 -1.646", "Al#9": "1.566 -0.941 -1.744", "Al#10": "-0.038 1.831 -1.740"}, "largest_force_left_eV/Å": 0.006}, "electrons_in_r²SCAN": {"net_spin_μB": 2, "moments_in_the_atoms'_spheres_μB": {"N#4": 0.12, "N#5": 0.5, "N#6": 0.49}, "least_gap_within_one_spin_at_the_k_point_eV": 0.55, "energies_of_other_net_spins_above_it_unrelaxed_eV": {"0 μB, with every electron paired (opposed spins weren't tried, and may lie lower)": 0.67, "4 μB": 5.84}}, "top_of_the_host's_phonon_bands_in_r²SCAN": "898 cm⁻¹, from the force constants of a perfect cell of 160 sites. Those lack the long-range field of the longest longitudinal optical waves, which may lie higher, or in a gap. Without that field a gap among the optical bands can also close, and a mode in it then isn't listed.", "local_modes": [{"r²SCAN_wavenumber_cm⁻¹": 3474, "degeneracy": 1, "lies": "287% above the host's phonon bands", "motion": "It mainly stretches N#3–H#2.", "shares_of_its_kinetic_energy": {"H#2": 0.94, "N#3": 0.06}, "moves_for_a_longest_of_1": {"H#2": "-0.09 -0.05 -0.99", "N#3": "0.01 0.00 0.07"}, "changes_of_bonds_with_those_moves": {"H#2–N#3": 1.07, "Li#1–H#2": -0.99}, "direction_of_H#2's_move": "6° from the c axis", "isotopes_in_r²SCAN": [{"change": "D in place of H at H#2", "wavenumber_cm⁻¹": 2530, "shift_cm⁻¹": -943.5, "ratio_of_H's_to_D's": 1.373}, {"change": "¹⁵N in place of ¹⁴N at N#3", "wavenumber_cm⁻¹": 3467, "shift_cm⁻¹": -6.8}], "anharmonic_in_r²SCAN": {"fundamental_cm⁻¹": 3339, "change_from_the_harmonic_%": -3.9, "first_overtone_cm⁻¹": 6545, "fundamental_with_D_cm⁻¹": 2459, "ratio_of_H's_to_D's": 1.358, "change_in_N#3–H#2_in_Å_and_energy_in_eV": ["-0.258 2.597", "-0.129 0.465", "0.000 0.000", "0.129 0.268", "0.258 0.846", "0.388 1.530"], "notes": ["Of the terms that are left out, the neighbours' giving way to its mean pull would by itself lower it by roughly 1%."]}, "by_method_cm⁻¹": {"r²SCAN": 3474, "HSE06": 3473, "PBEsol": 3416, "RPBE": 3487}, "methods'_range_as_%_of_their_mean": 2.1}], "light_atoms_in_r²SCAN": [{"atom": "H#2", "neighbours_Å": {"N#3": 1.017, "Li#1": 1.903}, "angle_between_them_°": 167, "nearest_N_O_or_F_that_it_faces": "N#4, at 2.41 Å from it and 3.27 Å from N#3, with an angle of 142° at the H", "principal_axes": [{"axis": "-0.09 -0.05 -0.99", "force_constant_eV/Å²": 42.1, "own_wavenumber_cm⁻¹": 3371, "quartiles_cm⁻¹": [3470, 3470, 3470]}, {"axis": "0.58 -0.81 -0.01", "force_constant_eV/Å²": 2.05, "own_wavenumber_cm⁻¹": 744, "quartiles_cm⁻¹": [660, 800, 840]}, {"axis": "-0.81 -0.58 0.10", "force_constant_eV/Å²": 1.99, "own_wavenumber_cm⁻¹": 733, "quartiles_cm⁻¹": [670, 790, 820]}], "harmonic_zero_point_energy_saved_by_D_meV": 85}, {"atom": "Li#1", "neighbours_Å": {"H#2": 1.903, "N#4": 1.917, "N#5": 2.001, "N#6": 2.002, "N#7": 2.162, "Al#8": 2.503, "Al#9": 2.525, "Al#10": 2.526}, "principal_axes": [{"axis": "-0.88 -0.47 0.09", "force_constant_eV/Å²": 6.93, "own_wavenumber_cm⁻¹": 518, "quartiles_cm⁻¹": [470, 520, 590]}, {"axis": "-0.47 0.88 -0.02", "force_constant_eV/Å²": 5.79, "own_wavenumber_cm⁻¹": 474, "quartiles_cm⁻¹": [400, 500, 510]}, {"axis": "0.08 0.06 1.00", "force_constant_eV/Å²": 4.37, "own_wavenumber_cm⁻¹": 412, "quartiles_cm⁻¹": [290, 380, 440]}]}], "bonds_by_method_Å": {"H#2–N#3": {"r²SCAN": 1.017, "HSE06": 1.018, "PBEsol": 1.027, "RPBE": 1.019}, "H#2···N#4": {"r²SCAN": 2.407, "HSE06": 2.338, "PBEsol": 2.565, "RPBE": 2.56}, "Li#1–H#2": {"r²SCAN": 1.903, "HSE06": 1.91, "PBEsol": 1.899, "RPBE": 1.893}}, "host_crystal": {"primitive_cell_Å": ["3.1071 0.0000 0.0000", "-1.5536 2.6908 0.0000", "0.0000 0.0000 4.9789"], "supercell_matrices": {"72 sites": [[-3, -1, -1], [3, 1, -1], [0, -3, 1]]}}, "run_times": ["r²SCAN relaxation, force constants and local modes, in VASP, in the small cell (73 atoms): 6,887 s on 16 vCPUs (AMD EPYC).", "HSE06 relaxation and displacements, in VASP, in the small cell (73 atoms): 804 s on 32 vCPUs (Intel Xeon).", "PBEsol relaxation and displacements, in VASP, in the small cell (73 atoms): 696 s on 16 vCPUs (Intel Xeon).", "RPBE relaxation and displacements, in VASP, in the small cell (73 atoms): 600 s on 16 vCPUs (AMD EPYC).", "r²SCAN single point at another spin, in VASP, in the small cell, 2 runs (73 atoms): 123 to 135 s each on 16 vCPUs (AMD EPYC, Intel Xeon)."]}